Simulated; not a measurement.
{"formula": "Ag3SbSe4", "space_group": "Pmn2_1", "property": "effective masses", "method": {"name": "r²SCAN+rVV10 without spin–orbit coupling or phonons, as the bare bands' conductivity masses, averaged over each edge's carriers at 300 K", "program": "The DFT code and BoltzTraP2 26.3.1"}, "notes": ["A carrier's mass is the harmonic mean over directions.", "The distance to the next band is the least at one k-point, among the states within 0.1 eV of the edge.", "Spin–orbit coupling on its heavy atoms can change the masses markedly.", "The remaining notes are on the crystal's structure and ground state.", "r²SCAN+rVV10 puts Cu's and Ag's filled d levels too high, so such a compound's gap is typically 0.6 to 1.1 eV too narrow, and can close."], "caution": "Some of these results are doubtful; see the notes after them.", "values": {"electron_mass_mₑ": 0.15, "electron_masses_by_direction_mₑ": {"along a": 0.13, "along c": 0.15, "along b": 0.17}, "electron_density_of_states_mass_mₑ": 0.14, "effective_density_of_conduction_states_at_300_K_per_cm3": 1.3e+18, "conduction_bottom_at": "Γ", "distance_to_the_next_conduction_band_eV": 0.63, "hole_mass_mₑ": 1.1, "hole_masses_by_direction_mₑ": {"along a": 0.44, "along b": 3.3, "along c": 7.4}, "hole_density_of_states_mass_mₑ": 3.6, "effective_density_of_valence_states_at_300_K_per_cm3": 1.7e+20, "valence_top_at": "Γ", "distance_to_the_next_valence_band_eV": 0.0}, "structure": {"cell": {"a": 8.137, "b": 7.531, "c": 6.805}, "sites": [["Ag", "2a", 0, 0.1641, 0], ["Ag", "4b", 0.203, 0.2804, 0.3669], ["Sb", "2a", 0, 0.8039, 0.3981], ["Se", "2a", 0, 0.0964, 0.5783], ["Se", "2a", 0, 0.8192, 0.0285], ["Se", "4b", 0.2454, 0.6238, 0.5025]], "relaxed_in": "r²SCAN+rVV10", "starting_structure": "a guess, made by putting other elements into another crystal's structure, and relaxing or resizing it with learned potentials"}, "ground_state": {"method": "r²SCAN+rVV10", "program": "dft", "energy_above_hull_meV_per_atom": 46, "magnetic_order": "none"}, "notes_on_the_results": {"notes": ["The gap of these bands, 0.34 eV, is well under HSE06's with spin–orbit coupling, 0.84, so a light band's mass is probably too light.", "The remaining notes are on the crystal's structure and ground state.", "The crystal's relaxation moved far from the starting structure.", "The ground state's band edges weren't searched for again with spin–orbit coupling, so its gap with that may be too wide."], "on_the_method": {"known_error": "These bands' gap is far from HSE06's, which our tests don't cover, and a light band's mass can then be off by a factor of two or more."}}, "run_times": {"this_property": ["r²SCAN+rVV10 single point with band energies, 6 runs (16 atoms, 54 k-points): from 38 s (bands at 35 k-points) to 2.0 min (bands at 320 k-points) on 16 vCPUs, summing to 7.0 min.", "BoltzTraP2, band interpolation and Boltzmann transport (16 atoms, 5 bands, 687 irreducible k-points): 11 s on 4 vCPUs (Intel Xeon).", "Together these used 1.9 vCPU-hours."]}}